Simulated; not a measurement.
{"reaction": "ZnCl2 + H → ZnCl + HCl", "what": "Abstraction in the gas: H takes Cl from Zn.", "about": "One reaction of two uncharged molecules in the gas. The first is a precursor for atomic layer or chemical vapour deposition, a fragment of one or the product of its earlier exchanges, and the other a co-reactant, etchant, by-product or radical that it may meet. Such reactions run where doses overlap, and are only analogues of those on a surface. The reaction was listed by rule, so the same pair may react faster in another way, and its molecules may never have been made. Each is taken as a monomer, though some, such as BH3 and many of Al's, dimerise. Formulas show which atoms are joined, and no multiple bonds.", "method": {"program": "PySCF 2.15.1, in Gaussian basis sets with density fitting. Elements beyond Kr have scalar-relativistic core potentials, and lighter ones no relativity.", "search": "The learned potential OrbMol-v2 searched each molecule's shapes, conformers and spins. It sought the path from random guesses with the bonds half made, and by drawing the free molecules together, and followed each saddle down on both sides. Isomers of one complex are taken to interconvert freely.", "structures": "The lowest few forms of each molecule and the lowest path's saddles were relaxed in ωB97X-D3(BJ), in def2-TZVP with def2-SVP on C and H. So were that path's intermediates, and the reactants' complex and the deepest one where the potential binds them by over 34 kJ/mol, in one whole spin. That functional also gave the harmonic vibrations (by finite differences), the dipoles, the Mayer bond orders and the Hirshfeld charges, whose free atoms are spherical, spin-restricted Hartree–Fock ones.", "energies": "Single points on those structures in def2-TZVPD, with no counterpoise correction. ωB97M-V is the main method, and each molecule has the spin that is lowest in it. Open shells are unrestricted, and so is a singlet saddle, pair's complex or molecule with a partly filled d shell, where ωB97X-D3(BJ) finds that lower. Those states were tested for stability only in that functional, from which the others start. The d⁰ molecules of Cr, Ru and Os were tested too, unless a doubt says otherwise, but are taken as open shells only where all four functionals prefer that by 8 kJ/mol or more, since exact exchange favours it. Other singlet molecules are restricted and untested. r²SCAN has no exact exchange, and usually puts barriers too low. Spin–orbit coupling is left out, but for the levels of free O, OH and halogen atoms, which are from separate first-order PBE0 runs in our DFT code.", "CCSD(T)": "On restricted Hartree–Fock orbitals with a frozen core, in def2-TZVPP, plus MP2's change on going to def2-QZVPP. It isn't extrapolated to a complete basis. Transition metals' outer s and p shells, and the d shells of Ga to Br and In to I, are correlated in these valence bases with no counterpoise correction, which overbinds their saddles and complexes (by up to 26 kJ/mol, or 39%, in a few tests in MP2).", "thermal_terms": "Ideal gases at 1 bar, of rigid rotors with unscaled harmonic vibrations, each in one conformer. The entropy of modes under about 100 cm⁻¹ is damped by Grimme's formula. All the methods share these terms.", "rates": "Transition-state theory from the free reactants over each saddle, with Eckart's tunnelling. That is in series with their meeting, as hard spheres 5 Å across, and with the products' parting, by detailed balance with such a meeting (or for a single product, with its falling apart at kT/h). They're forward rates, in the limit of high pressure, with any complex in a steady state. An error of 10 kJ/mol changes one eightfold at 300 °C. The shared entropies' error can be tenfold too, and isn't in the spread."}, "known_errors": ["Against measurements on small molecules, ωB97M-V missed three of our five marks. Its reaction enthalpies are off by 7 kJ/mol on average (8%) in 27 cases with no transition metal, which passed, and by 20 (24%) in 14 with one, which missed. Its 16 rates of abstraction are off threefold on average, which passed. Its 12 other rates are off twentyfold, and their changes between like cases by 106%, which missed. The worst are its only two of transition metals: Ti(NMe2)4 with NH3 is ten million times too slow, for no known reason, and Fe(CO)4 with H2, which changes spin, 20,000 times too fast. Its 20 activation energies are off by 7 kJ/mol (42%), which missed. In that order CCSD(T), which lacks that Ti case, is off by 6%, 16%, elevenfold, eightfold and 21%. Four more cases have no calculated rate. Nearly all the rates are of silanes and germanes, and none is of Mo, W, Ru, Rh or Ir, nor of an exchange between centres, a silylation, an addition to an oxo or a transfer of O.", "In 47 random cases with a rate, most of them small, a separate search from other random starts gave one over ten times higher in 1 (2%), by 300,000 times, and over ten times lower in 2.", "DFT refines only the potential's lowest saddle for a stage, unless that fails. "], "molecules": {"ZnCl2": {"spin": "singlet", "reacting_bonds": ["Zn–Cl 2.08 Å, order 1.10"], "charges_e": ["Zn +0.56"], "dipole_D": 0.03, "symmetry_number": 2}, "H": {"spin": "doublet", "dipole_D": 0.0, "symmetry_number": 1}, "ZnCl": {"spin": "doublet", "charges_e": ["Zn +0.33"], "dipole_D": 2.84, "symmetry_number": 1}, "HCl": {"spin": "singlet", "reacting_bonds": ["H–Cl 1.28 Å, order 0.99"], "dipole_D": 1.26, "symmetry_number": 1}}, "reaction_enthalpy_at_298_K_kJ_mol": {"ωB97M-V": -3.2, "PW6B95-D3(BJ)": -7.7, "PBE0-D3(BJ)": -4.1, "r²SCAN-D4": -4.6, "CCSD(T)": 8.1, "range": "15.8 kJ/mol, of values near zero", "signs": "differ"}, "of_which_zero_point_kJ_mol": 13.6, "reaction_entropy_at_298_K_J_mol_K": 42.4, "ωB97M-V_reaction_free_energy_at_1_bar_kJ_mol": {"100 °C": -19.2, "200 °C": -23.4, "300 °C": -27.4, "400 °C": -31.2}, "paths": [{"whole_spin": "doublet", "tries": 264, "path": "The lowest found. A lower one may exist.", "stages": [{"saddle_between": "the reactants' complex and the products' complex, by descents in DFT", "imaginary_mode_cm-1": "706i", "enthalpy_over_the_free_reactants_at_298_K_kJ_mol": {"ωB97M-V": 27.9, "PW6B95-D3(BJ)": 18.8, "PBE0-D3(BJ)": 16.1, "r²SCAN-D4": 5.2, "CCSD(T)": 32.4, "range": "27.2 kJ/mol, 135% of their mean size", "signs": "agree"}, "of_which_zero_point_kJ_mol": 7.6, "entropy_at_298_K_J_mol_K": -72.2, "parting": ["Zn–Cl 2.58 Å, order 0.45"], "forming": ["H–Cl 1.56 Å, order 0.47"], "other_bonds_between_the_two": ["Zn–H 1.72 Å, order 0.50"], "charge_on_the_first_reactants_atoms_e": -0.01, "spin_on_them": 0.85, "structure_Å": "Zn 0.00 0.00 0.00; Cl -1.58 -1.42 1.45; Cl 1.66 -0.35 -1.26; H -1.35 0.06 1.06"}], "lowest_complexes_found": [{"what": "the reactants' complex", "enthalpy_over_the_free_reactants_at_298_K_kJ_mol": {"ωB97M-V": -1.3, "PW6B95-D3(BJ)": -9.5, "PBE0-D3(BJ)": -10.5, "r²SCAN-D4": -25.6, "range": "24.3 kJ/mol, 207% of their mean size", "signs": "too near zero to tell"}, "entropy_at_298_K_J_mol_K": -67.7, "parting": ["Zn–Cl 2.10 Å, order 1.08"], "forming": ["H–Cl 3.05 Å, order 0.02"], "other_bonds_between_the_two": ["Zn–H 2.05 Å, order 0.24"], "charge_on_the_first_reactants_atoms_e": -0.08, "spin_on_them": 0.26}]}], "rates": {"°C": [100, 200, 300, 400], "log10_rate_constant_cm3_per_molecule_and_s": {"ωB97M-V": [-13.9, -13.0, -12.4, -12.0], "PW6B95-D3(BJ)": [-12.7, -12.0, -11.6, -11.3], "PBE0-D3(BJ)": [-12.3, -11.7, -11.3, -11.0], "r²SCAN-D4": [-10.8, -10.5, -10.3, -10.2], "CCSD(T)": [-14.6, -13.5, -12.8, -12.3], "range": [3.8, 3.0, 2.5, 2.1]}, "ωB97M-V_log10_chance_per_collision": [-5.3, -4.4, -3.8, -3.4], "ωB97M-V_limited_at_300_°C_by": "a saddle", "ωB97M-V_tunnelling_factor_at_the_highest_saddle": [1.4, 1.2, 1.2, 1.1]}, "run_times": ["search over shapes, conformers and spins, with the learned potential OrbMol-v2, 3 runs (2 to 3 atoms): 10 to 11 s each on 4 vCPUs (AMD EPYC, Intel Xeon).", "ωB97X-D3(BJ) relaxations and vibrations, and single points in four functionals, in PySCF, 4 runs (1 to 3 atoms): 3 to 63 s each on 4 vCPUs (AMD EPYC, Intel Xeon).", "search for a reaction's path, with the learned potential OrbMol-v2, 2 runs (4 atoms): 61 to 101 s each on 16 vCPUs (AMD EPYC, Intel Xeon).", "ωB97X-D3(BJ) saddle search and vibrations, and single points in four functionals, in PySCF (4 atoms): 510 s on 4 vCPUs (Intel Xeon).", "ωB97X-D3(BJ) relaxation of a complex, its vibrations, and single points in four functionals, in PySCF (4 atoms): 202 s on 4 vCPUs (Intel Xeon).", "CCSD(T) in a triple-zeta basis, and MP2 in that and a quadruple-zeta one, in PySCF (4 atoms): 580 s on 8 vCPUs (AMD EPYC).", "CCSD(T) in a triple-zeta basis, and MP2 in that and a quadruple-zeta one, in PySCF, 4 runs (1 to 3 atoms): 2 to 324 s each on 4 vCPUs (AMD EPYC, Intel Xeon)."]}